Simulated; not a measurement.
{"property": "binding of a point defect to a dislocation", "host": "Ta", "host_structure": "bcc", "dislocation": "1/2⟨111⟩ edge dislocation", "burgers_vector": "1/2⟨111⟩, 2.84 Å long", "line": "⟨112⟩", "glide_plane": "{110}", "defect": "Cu in place of Ta", "series": ["Substitutes for Ta, and its vacancy, at the 1/2⟨111⟩ edge dislocation in Ta, by defect", "Cu in place of Ta at the dislocations of Ta, by dislocation", "Substitutional Cu at the 1/2⟨111⟩ edge dislocation in bcc elements, by host"], "definition": "The defect's energy in the perfect crystal less that at its best place found at the core, each over the same cell without it, so that a positive value means attraction. The defect is defined by the atoms added and removed, and may take any shape.", "cell": "A periodic cell of 414 atoms, 8.0 Å long along the line, has two straight dislocations of opposite sign. Each lies 20 Å from the nearest other, and the cell was strained to cancel its mean normal stresses across the line, which leaves shear stresses of up to 0.3 GPa. One dislocation takes the defect.", "method": "Plane-wave PAW DFT in our DFT code, at 0 K, with no vibrations or spin–orbit coupling. Every run has a cutoff of 330 eV (the middle of its fade, and below the program's default for many elements), with our DFT code's larger frozen core for Ta, and Gaussian smearing of 0.25 eV. PBEsol relaxed the structures, at its own lattice. The values in r²SCAN and RPBE are single points on those, scaled to each one's own volume. Each supercell's energy follows our DFT code's search for lower electronic states, magnetic ones included. The reference is a perfect supercell of 216 atoms with the same length along the line. Forces are under 0.02 eV/Å, with the atoms over 11 Å across the line from the defect held, on a 1×1×2 k-mesh that is shifted by a quarter step. Half-shifted meshes of 2×2×8 and 3×3×8 in the two cells, run from the same moments with no new search, change PBEsol's binding by -0.02 eV, which is added to each method's value. They also decide between places within 0.08 eV.", "search": "At the core the learned potential PET-MAD made 47 relaxations, from unlike sites and from random leaps. DFT relaxed 5 structures: the lowest of those and some sites picked for their strain or bonding. The perfect crystal was searched likewise, with 1 in DFT.", "known_errors": "This kind of calculation narrowly missed its check against measurements. r²SCAN gave 9 of 13 bindings within a factor of 1.5 (median error 18%), while H in Al, N in Fe, O in Ta and Ag in Al were 36 to 70% too weak. Differences between like cases had 13 of 16 signs right, but a median error of 53%, where 50% was allowed. That covers only the hosts Al, Fe, Ni, Cu, Ag, Ta and W. In a test with embedded-atom potentials, this cell bound a vacancy 8% more strongly in W and 2% more strongly in Fe than a cell over twice as wide. In 5 DFT repeats, a line at least half as long again changed the binding by 0.015 eV (3%) on average. In 11 random cases, a search twice as wide and from another seed changed none by over 0.03 eV (3%). On nine bindings in Al, Cu, Mo and W, eight of them in smaller cells, r²SCAN in VASP differed by 0.012 eV (2%) on average, and by at most 0.035 eV (9%). On 27 in Al, Nb and Ta it differed by 0.029 eV (4%) on average, and most for Fe, whose moments differed too: by 0.12 eV (14%) in Ta, and by 0.23 eV in Nb, where our DFT code found no binding. In 58 tests of r²SCAN, PBEsol and RPBE on small cells, these settings gave forces within 0.5% of those at 600 eV with the default cores.", "binding_energy_eV": {"PBEsol": 0.75, "r²SCAN": 0.78, "RPBE": 0.68}, "agreement": "All find attraction. They span 0.10 eV, or 14% of their mean size.", "by_place": {"about": "PBEsol's binding at each unlike place that it relaxed, on the relaxations' mesh, plus the finer meshes' change of the best place's binding. So the other rows can be 0.1 eV off.", "columns": ["x from the core's middle (Å)", "y", "the clean site's volume (% over the crystal's)", "nearest atoms", "binding (eV)"], "rows": [[-0.9, -0.8, -3.2, "11 Ta at 2.52–3.09 Å", 0.75], [-1.8, -0.8, -3.3, "11 Ta at 2.52–3.13 Å", 0.7], [0.0, -3.2, -3.8, "12 Ta at 2.67–3.18 Å", 0.3], [-14.5, 0.0, -0.3, "14 Ta at 2.80–3.30 Å", 0.01, "between the dislocations"], [0.5, 1.9, 11.5, "11 Ta at 2.71–3.37 Å", -0.2]]}, "structures_in_PBEsol": {"about": "Of the main states. Atoms are given in Å from the guest, with z along the line, and at the core y normal to {110}. The crystal's nearest neighbours are 2.84 Å apart. A Löwdin charge depends on its basis, and suits only a comparison of the two places.", "clean_core": {"atoms_unlike_the_crystal's_by_common_neighbour_analysis_in_8.04_ang_of_line": {"other": 13}}, "at_the_core": {"ang_from_the_core's_middle": 1.3, "side": "the extra half-plane's (compressed)", "clean_site's_Voronoi_volume_percent_over_the_crystal's": -3.2, "nearest_atoms": "11 Ta at 2.52–3.09 Å", "ang_off_its_site": 0.21, "host_atoms_that_moved_over_0.3_bonds": 0, "Lowdin_charge_e": 0.7, "moment_added_to_the_cell_muB": 0.0, "atoms": ["Cu 0.00 0.00 0.00", "Ta 2.50 0.27 0.19", "Ta -2.50 0.36 -0.07", "Ta 0.88 -2.21 -1.28", "Ta -0.89 -2.18 1.37", "Ta -0.84 0.17 -2.76", "Ta 0.89 0.15 2.75", "Ta 0.32 2.54 1.36", "Ta -0.62 2.55 -1.31", "Ta 1.70 0.21 -2.48", "Ta -1.67 0.28 2.54", "Ta -1.81 -2.14 -1.31", "Ta 1.81 -2.20 1.40", "Ta 2.64 2.66 -1.26", "Ta -2.81 2.74 1.36"]}, "in_the_perfect_crystal": {"nearest_atoms": "14 Ta at 2.82–3.29 Å", "ang_off_its_site": 0.0, "host_atoms_that_moved_over_0.3_bonds": 0, "Lowdin_charge_e": 0.68, "moment_added_to_the_cell_muB": 0.0, "atoms": ["Cu 0.00 0.00 0.00", "Ta 0.94 -2.30 -1.33", "Ta -0.94 2.30 1.33", "Ta 2.82 0.00 -0.01", "Ta -2.82 0.00 0.01", "Ta -0.94 -2.31 1.34", "Ta 0.94 2.31 -1.34", "Ta 0.94 0.00 2.67", "Ta -0.94 0.00 -2.67", "Ta -1.90 -2.32 -1.34", "Ta 1.90 2.32 1.34", "Ta -1.89 0.00 2.69", "Ta 1.89 0.00 -2.69", "Ta 1.90 -2.32 1.35", "Ta -1.90 2.32 -1.35"]}}, "run_times": ["PBEsol relaxation of the host alone in the dipole's cell, with a search for lower electronic states, in our DFT code (414 atoms): 88 s on one H200.", "a search of a defect's sites and shapes, with the learned potential PET-MAD, 2 runs (216 to 414 atoms): 64 to 115 s each on 16 vCPUs (AMD EPYC).", "PBEsol relaxation of the defect in the dipole's cell, with a search for lower electronic states, in our DFT code, 5 runs (414 atoms): 85 to 92 s each on one H100.", "PBEsol single point of the host alone in the dipole's cell, on a finer mesh, in our DFT code (414 atoms): 34 s on one H100.", "PBEsol single point of the defect in the dipole's cell, on a finer mesh, in our DFT code, 2 runs (414 atoms): 38 s each on one H100.", "r²SCAN single point of the defect in the dipole's cell, with a search for lower electronic states, in our DFT code (414 atoms): 125 s on one H100.", "r²SCAN single point of the host alone in the dipole's cell, with a search for lower electronic states, in our DFT code (414 atoms): 118 s on one H100.", "RPBE single point of the defect in the dipole's cell, with a search for lower electronic states, in our DFT code (414 atoms): 70 s on one H100.", "RPBE single point of the host alone in the dipole's cell, with a search for lower electronic states, in our DFT code (414 atoms): 64 s on one H200.", "PBEsol relaxation of the host alone in the perfect supercell, with a search for lower electronic states, in our DFT code (216 atoms): 687 s on 16 vCPUs (AMD EPYC).", "PBEsol relaxation of the defect in the perfect supercell, with a search for lower electronic states, in our DFT code (216 atoms): 2,793 s on 16 vCPUs (Intel Xeon).", "PBEsol single point of the host alone in the perfect supercell, on a finer mesh, in our DFT code (216 atoms): 20 s on one H200.", "PBEsol single point of the defect in the perfect supercell, on a finer mesh, in our DFT code (216 atoms): 22 s on one H100.", "r²SCAN single point of the defect in the perfect supercell, with a search for lower electronic states, in our DFT code (216 atoms): 43 s on one H100.", "r²SCAN single point of the host alone in the perfect supercell, with a search for lower electronic states, in our DFT code (216 atoms): 1,145 s on 16 vCPUs (AMD EPYC).", "RPBE single point of the defect in the perfect supercell, with a search for lower electronic states, in our DFT code (216 atoms): 27 s on one H100.", "RPBE single point of the host alone in the perfect supercell, with a search for lower electronic states, in our DFT code (216 atoms): 814 s on 16 vCPUs (AMD EPYC)."]}